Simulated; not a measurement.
{"formula": "Cs2PaSe3", "space_group": "C2/m", "property": "orbital make-up of the electronic states", "method": {"name": "r²SCAN+rVV10, with Löwdin's projections of the states", "program": "our DFT code", "known_error": "In our tests on 61 crystals, our DFT code and VASP agreed within 0.05 eV on a centre and 1 point on a share nine times in ten, but another choice of orbitals often changes a share by 10 to 60% of itself, and typically moves a centre by 0.1 eV, or by 0.3 for an early metal's d and 0.7 for a metal's p."}, "notes": ["Our DFT code projects the states on free atoms' orbitals, made orthogonal by Löwdin's method, and our own script averages over energy, so counts and shares are approximate.", "A shell's centre is the mean energy of the middle 80% of its filled states, over all its element's atoms, and its marks are the means around their 10% and 90% points. Its count includes its share of the bonds, so a formally empty shell has one too.", "Energies are from the valence-band top, and states are counted down to −12 eV, or −17 for Cs 5p, Pa 6d and Se 4p. A shell may have gaps between its marks, so its centre is a mean and needn't be a level. Weight in a distant band can pull a mark far out, and the centre too.", "In reality the 5f states of Pa are much changed by spin–orbit coupling and by correlation, which are left out, so their figures are only a rough guide.", "The shares of the highest filled and the lowest empty state are means over any states that are degenerate with them. Those within 0.3 eV can differ, since a flatter band nearby can outweigh that state.", "The rest of the states lies in shells that aren't named, such as most elements' outer s, or in no orbital, as between the atoms. Most metals' empty p shells aren't projected on, so their neighbours' counts and shares take in part of that weight.", "The empty d shell of Cs isn't projected on, so the other atoms' shares take in part of that weight.", "The d shell of Pa is wide enough to take in part of the neighbours' states, so its weight in the filled states can be too high.", "These states are calculated without spin–orbit coupling, which would split Cs 5p and Se 4p.", "The remaining notes are on the crystal's structure and ground state.", "Few compounds of Pa have been made, so a missing competing phase is likelier than usual.", "A partly filled 5f shell has several states in r²SCAN, and a calculation can end in one that is up to 0.1 eV per atom above the lowest, with another gap and another ranking of the magnetic orders.", "r²SCAN puts the filled 5f levels of protactinium too high and the empty ones too low, so the real gap may be much wider than r²SCAN's.", "With spin–orbit coupling a gap in r²SCAN+rVV10 is usually too narrow, so it needn't be nearer the real one than the gap without.", "r²SCAN+rVV10 can choose the wrong magnetic order, or give one to a crystal that really has none."], "caution": "The crystal's structure or ground state is in some doubt; see the notes after the results.", "values": {"filled_shells": {"Cs 5p": {"electrons_per_atom": 6.0, "centre_eV": -9.4, "lower_mark_eV": -9.9, "upper_mark_eV": -8.7}, "Pa 6d": {"electrons_per_atom": 2.3, "centre_eV": null, "lower_mark_eV": null, "upper_mark_eV": -2.4}, "Pa 5f": {"electrons_per_atom": 1.8, "centre_eV": -0.9, "lower_mark_eV": -2.6, "upper_mark_eV": 0.0}, "Se 4p": {"electrons_per_atom": 4.8, "centre_eV": -2.66, "lower_mark_eV": -3.8, "upper_mark_eV": -1.8}}, "shares_within_0.3_eV_of_the_valence_band_top_percent": {"Pa 5f": 98, "Se 4p": 2, "the rest": 1}, "shares_within_0.3_eV_of_the_conduction_band_bottom_percent": {"Pa 5f": 84, "Pa 6d": 6, "Se 4p": 5, "the rest": 6}, "shares_of_the_highest_filled_state_percent": {"Pa 5f": 98, "Se 4p": 2, "the rest": 1}, "shares_of_the_lowest_empty_state_percent": {"Pa 5f": 68, "Pa 6d": 20, "Se 4p": 3, "the rest": 9}}, "structure": {"cell": {"a": 7.839, "b": 13.499, "c": 8.709, "beta": 107.58}, "sites": [["Cs", "2a", 0, 0, 0], ["Cs", "2d", 0, 0.5, 0.5], ["Cs", "4g", 0, 0.3527, 0], ["Pa", "4h", 0, 0.1682, 0.5], ["Se", "4i", 0.1763, 0, 0.6899], ["Se", "8j", 0.2363, 0.1955, 0.3015]], "relaxed_in": "r²SCAN+rVV10", "starting_structure": "a guess, made by putting other elements into another crystal's structure, and relaxing or resizing it with learned potentials"}, "ground_state": {"method": "r²SCAN+rVV10", "program": "our DFT code", "energy_above_hull_meV_per_atom": 0, "magnetic_order": "antiferromagnetic"}, "notes_on_the_results": {"notes": ["Part of Pa 6d lies far down, among the s bands, which pull its lower mark down to −12.9 eV, and can pull its centre too, which comes out at −4.41 eV, so neither is given as a value.", "The highest energy at which Cs 5p holds most of the states is −8.67 eV, and the next band begins 4.50 eV above that.", "The remaining notes are on the crystal's structure and ground state.", "The ground state's moments on protactinium are the spins alone, without the orbital moments that spin–orbit coupling brings. The real moments on protactinium, and their order, may be quite different, or they may vanish."]}, "run_times": {"this_property": ["Our DFT code, r²SCAN+rVV10 single point with density of states (12 atoms, 100 k-points, 567-point k-mesh for the density of states, spin-polarised): 9.7 min on 16 vCPUs (Intel Xeon)."]}}